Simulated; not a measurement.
{"material": "amorphous Si₈₅Ti₁₀Sc₅ oxide", "family": "silicate, aluminate and oxynitride glasses", "design": {"Al": 0, "Mg": 0, "Sr": 0, "La": 0, "Y": 0, "Sc": 5, "Ta": 0, "Ti": 10, "nitrogen": 0}, "nominal_atomic_percent": {"Si": 28.57, "Ti": 3.36, "Sc": 1.68, "O": 66.39}, "method": "One small cell of this glass, which a learned potential quenched from the melt. r²SCAN in the DFT code relaxed the atoms without spin, in a cell whose volume the potential had set, and HSE06 was run on the result. A gap lies between a cell's highest filled and lowest empty levels at Γ, so tail and defect states count. The formation energy is from the elements' crystals and O₂ and N₂ molecules, with no correction. The quench is many orders of magnitude faster than any real melt's, and the glass has no hydrogen or pores, so a deposited film may be denser or lighter. This composition may crystallise or unmix when it is really melted.", "check_against_measurements": "None of these values has been checked against measurements.", "atoms_in_the_cell": {"O": 53, "Sc": 2, "Si": 23, "Ti": 2}, "shows_crystalline_order": false, "formation_energy_ev_per_atom": -2.976, "r2scan_gap_ev": 4.396, "hse06_gap_ev": 5.674, "relaxation": {"converged": true, "steps": 10, "energy_change_ev": -0.166, "largest_force_left_ev_per_angstrom": 0.045}, "structure_from_the_learned_potential": {"cubic_cell_side_angstrom": 10.71, "positions_angstrom": {"O": [[4.666, 1.072, 7.325], [5.034, 9.328, 4.739], [6.933, 2.836, 5.223], [6.183, 0.908, 9.453], [2.072, 2.437, 2.946], [0.913, 4.437, 1.609], [7.287, 0.443, 7.173], [10.145, 6.726, 1.709], [6.177, 9.881, 2.035], [3.997, 0.571, 2.983], [4.288, 2.702, 4.494], [7.017, 3.709, 10.174], [2.542, 7.825, 3.92], [0.363, 8.563, 6.124], [4.42, 6.81, 7.116], [5.499, 5.262, 0.839], [0.219, 0.368, 10.171], [8.218, 0.246, 3.219], [10.062, 7.002, 8.181], [6.497, 7.547, 5.582], [0.954, 9.01, 8.679], [4.362, 0.331, 0.459], [6.504, 1.585, 1.322], [1.638, 0.736, 7.942], [10.451, 3.51, 3.7], [4.672, 2.904, 10.577], [9.086, 4.928, 9.484], [0.543, 4.596, 8.089], [9.088, 4.292, 5.807], [7.873, 3.2, 7.781], [5.578, 9.391, 7.897], [8.775, 9.877, 5.457], [3.101, 9.382, 6.486], [9.18, 1.707, 6.013], [0.097, 9.963, 3.682], [5.338, 4.565, 6.122], [2.248, 6.679, 1.593], [10.54, 2.004, 1.51], [8.628, 8.398, 3.296], [3.703, 8.898, 1.78], [9.777, 10.635, 7.849], [5.05, 4.929, 8.853], [4.831, 6.857, 2.787], [3.025, 4.536, 7.167], [0.939, 4.998, 5.51], [2.456, 0.855, 5.06], [7.408, 6.392, 2.468], [1.77, 6.775, 7.364], [9.236, 2.338, 9.922], [5.845, 4.488, 3.445], [9.605, 6.034, 4.081], [8.625, 0.23, 0.72], [0.678, 6.061, 10.278]], "Sc": [[6.366, 8.304, 3.823], [1.627, 9.284, 4.845]], "Si": [[0.826, 5.992, 1.164], [8.995, 6.839, 2.846], [1.581, 5.206, 6.996], [5.901, 5.648, 2.346], [0.589, 7.887, 7.548], [10.231, 4.703, 4.773], [3.201, 1.686, 3.844], [8.223, 3.006, 6.205], [4.496, 5.229, 7.336], [9.244, 9.858, 3.91], [5.519, 4.265, 10.244], [7.42, 0.324, 1.815], [3.269, 7.525, 2.543], [9.835, 1.251, 0.25], [4.517, 10.269, 1.861], [8.78, 0.263, 6.638], [8.333, 3.509, 9.292], [10.434, 5.658, 9.03], [5.433, 1.483, 0.054], [0.651, 3.059, 2.432], [5.58, 3.639, 4.827], [0.471, 10.559, 8.662], [5.927, 0.253, 7.986]], "Ti": [[5.074, 8.382, 6.404], [3.037, 0.405, 6.809]]}}, "structure_relaxed_by_dft": {"cubic_cell_side_angstrom": 10.71, "positions_angstrom": {"O": [[4.641, 1.072, 7.368], [4.964, 9.204, 4.742], [6.951, 2.822, 5.225], [6.214, 0.898, 9.446], [2.103, 2.468, 2.919], [0.897, 4.448, 1.61], [7.26, 0.523, 7.125], [10.122, 6.723, 1.703], [6.175, 9.872, 2.042], [3.986, 0.569, 2.958], [4.32, 2.686, 4.475], [7.025, 3.727, 10.17], [2.527, 7.833, 3.923], [0.372, 8.604, 6.118], [4.442, 6.796, 7.1], [5.491, 5.232, 0.853], [0.212, 0.364, 10.174], [8.197, 0.212, 3.24], [10.081, 7.013, 8.155], [6.58, 7.575, 5.619], [0.948, 9.022, 8.68], [4.382, 0.312, 0.43], [6.512, 1.56, 1.318], [1.555, 0.774, 7.918], [10.472, 3.482, 3.705], [4.691, 2.881, 10.579], [9.103, 4.934, 9.469], [0.548, 4.623, 8.072], [9.107, 4.27, 5.817], [7.894, 3.197, 7.782], [5.642, 9.389, 7.866], [8.739, 9.853, 5.471], [3.048, 9.503, 6.539], [9.204, 1.688, 6.012], [0.091, 9.992, 3.7], [5.351, 4.544, 6.137], [2.229, 6.684, 1.602], [10.554, 2.001, 1.513], [8.643, 8.38, 3.318], [3.702, 8.889, 1.778], [9.723, 10.603, 7.877], [5.017, 4.9, 8.857], [4.815, 6.843, 2.802], [3.015, 4.531, 7.135], [0.935, 5.018, 5.496], [2.446, 0.876, 5.026], [7.389, 6.41, 2.481], [1.773, 6.797, 7.341], [9.216, 2.336, 9.953], [5.863, 4.5, 3.469], [9.593, 5.993, 4.064], [8.641, 0.22, 0.752], [0.668, 6.071, 10.271]], "Sc": [[6.368, 8.294, 3.874], [1.647, 9.322, 4.848]], "Si": [[0.81, 6.0, 1.157], [8.986, 6.832, 2.852], [1.579, 5.235, 6.978], [5.895, 5.656, 2.356], [0.603, 7.915, 7.536], [10.238, 4.682, 4.768], [3.205, 1.69, 3.829], [8.244, 2.979, 6.212], [4.483, 5.219, 7.331], [9.251, 9.842, 3.933], [5.515, 4.25, 10.244], [7.423, 0.305, 1.826], [3.252, 7.529, 2.553], [9.836, 1.242, 0.261], [4.525, 10.258, 1.84], [8.765, 0.255, 6.641], [8.349, 3.52, 9.294], [10.441, 5.679, 9.006], [5.455, 1.463, 0.041], [0.666, 3.065, 2.425], [5.597, 3.629, 4.838], [0.444, 10.559, 8.654], [5.922, 0.261, 7.969]], "Ti": [[5.139, 8.352, 6.404], [2.993, 0.494, 6.817]]}}, "run_times": ["a learned potential's quench at 7 K/ps in LAMMPS, 4 melts to a run, 4 runs (399 to 401 atoms): 4,382 to 4,524 s each on 4 vCPUs (AMD EPYC).", "a learned potential's quench of 6 small cells in LAMMPS (80 atoms): 220 s on 4 vCPUs (AMD EPYC).", "r²SCAN relaxation, 6 runs (80 atoms): 37 to 111 s each on 16 vCPUs (AMD EPYC, Intel Xeon).", "r²SCAN single point, 6 runs (80 atoms): 6 to 10 s each on 16 vCPUs (AMD EPYC, Intel Xeon).", "HSE06 single point, 6 runs (80 atoms): 12 to 37 s each on 16 vCPUs (AMD EPYC, Intel Xeon)."]}